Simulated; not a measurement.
{"property": "how strain changes a point defect's energies", "host": "germanium", "formula": "Ge", "defect": "an interstitial Mn", "symbol": "Mn_i", "method": "Plane-wave PAW DFT, in a supercell of 256 sites with one k-point away from Γ, Gaussian smearing of 0.01 eV and no symmetry, at 0 K and without vibrations, dispersion or spin–orbit coupling. Each charge starts from its own lowest site, structure and spin, which a search of many sites, rebonded shapes and random moves had found in r²SCAN and HSE06, without strain. HSE06 relaxed the atoms to 0.005 eV/Å without strain, and to 0.01 at each strain of the series. DD-r²SCAN and r²SCAN each moved the atoms again, without strain. Each method has its own lattice and elastic constants, and its cutoff's middle is 390 eV in HSE06, 570 eV in DD-r²SCAN and 570 eV in r²SCAN. DD-r²SCAN is a dielectric-dependent global hybrid on r²SCAN, whose 5.8% of exact exchange is the inverse of r²SCAN's optical permittivity. Each relaxed cell was searched for lower electronic states, with an open shell's net spin held. A strained one starts from the unstrained structure and magnetic order, so another form may come lower under strain. Dipoles come from the stress less the perfect supercell's, averaged over the defect's own symmetry. Charged formation energies have Kumagai and Oba's correction, with r²SCAN's static permittivity and its slope in the strain. Their dipoles take the band edge's own slope, in place of the program's estimated offset.", "known_error": "Against measurements, and as a share of their mean size, HSE06 missed the volumes of 12 dopants in Si, Ge, GaAs and diamond by 20% on average, the pressure shifts of 16 levels in Si, Ge, GaAs and InP by 19%, and the traceless dipoles of 6 defects in Si and diamond by 26%, with every clear sign right. Most of those levels' shifts are largely the band's own. No other host was checked, and so no oxide or nitride.", "definitions": "Strain and stress are positive in tension. The conventional cell's a lies along x and its b in the plane of x and y, and tensors are listed as xx, yy, zz, yz, xz and xy. The elastic dipole is minus the formation energy's slope in the strain, with the atoms' chemical potentials fixed. The relaxation volume is that energy's slope in the pressure, where 1 Å³ is 6.24 meV/GPa. It's the crystal's change of volume at a fixed number of sites. An atom's listed neighbours are only its nearest, and may leave out bonds that are over about a tenth longer. A charged defect's values depend on where its electrons go, and have the Fermi level tied to the valence band's top unless they name the conduction band. Where a strain splits either edge, dipoles and slopes take its mean, while the series takes the highest valence state and the lowest conduction one. Germanium's gap and conduction edge are taken at L, as in the real crystal, though a method can put Γ lower. Under biaxial strain the crystal is a film on the named plane with a free face, and under uniaxial stress a bar along the named direction with free sides, both by linear elasticity. Slopes are for the printed orientation under each equivalent plane or direction. The series takes at each sign the one that lowers the energy most, as if the defect could turn. Each charge is oriented and turned by itself, so the difference of two charges' printed slopes needn't be a level's.", "notes": ["In this host relaxation volumes, and the slopes that follow from them, depend on the supercell's size. In r²SCAN a larger supercell changed 9 of 13 tested states' relaxation volumes in this host by 12 to 36%."], "host_crystal": {"space_group": "Fd-3m", "a_b_c_Å": {"HSE06": [5.686, 5.686, 5.686], "DD-r²SCAN": [5.667, 5.667, 5.667], "r²SCAN": [5.676, 5.676, 5.676]}, "volume_per_atom_Å3": {"HSE06": 22.98, "DD-r²SCAN": 22.75, "r²SCAN": 22.86}, "bulk_modulus_GPa": {"HSE06": 72, "DD-r²SCAN": 74, "r²SCAN": 72}, "elastic_constants_in_HSE06_GPa": {"C11": 128, "C12": 44, "C44": 68}, "band_gap_eV": {"HSE06": 0.74, "DD-r²SCAN": 0.67, "r²SCAN": 0.43}, "gap_under_pressure_meV_per_GPa": {"HSE06": 50.6, "DD-r²SCAN": 48.4, "r²SCAN": 46.5}, "dipole_to_add_per_unit_charge_for_the_conduction_band_in_HSE06_eV": [3.7, 3.7, 3.7, 0.0, 0.0, 0.0]}, "states": [{"charge": 2, "net_spin_μB": 5, "structure_in_HSE06": {"point_group_within_0.04_Å": "-43m", "in_words": "One Mn lies between the sites, with 4 Ge at 2.59 Å and 6 Ge at 2.90 Å. The largest moments, in μB, are 4.22 on Mn.", "nearest_atoms_Å": ["Mn 0.00 0.00 0.00", "Ge -1.49 1.49 1.49", "Ge 1.49 -1.49 1.49", "Ge -1.49 -1.49 -1.49", "Ge 1.49 1.49 -1.49", "Ge -2.90 0.00 0.00", "Ge 0.00 -2.90 0.00", "Ge 2.90 0.00 0.00", "Ge 0.00 2.90 0.00", "Ge 0.00 0.00 2.90", "Ge 0.00 0.00 -2.90"]}, "Bader_charges_and_volumes_in_HSE06": "Mn +0.91 e and 12.8 Å³", "elastic_dipole_eV": {"HSE06": [7.6, 7.6, 7.6, 0.0, 0.0, 0.0], "DD-r²SCAN": [7.6, 7.6, 7.6, 0.0, 0.0, 0.0], "r²SCAN": [7.3, 7.3, 7.3, 0.0, 0.0, 0.0]}, "relaxation_volume_Å3": {"HSE06": 17.0, "DD-r²SCAN": 16.4, "r²SCAN": 16.2}, "relaxation_volume_with_the_Fermi_level_at_the_conduction_band_Å3": {"HSE06": 33.2, "DD-r²SCAN": 31.9, "r²SCAN": 31.2}, "slopes_of_the_formation_energy": {"meV_per_%_of_biaxial_strain": {"(0 0 1), (0 1 0), (1 0 0)": {"HSE06": -100, "DD-r²SCAN": -99, "r²SCAN": -95}}, "meV_per_%_of_strain_under_uniaxial_stress": {"[1 1 0], [1 -1 0], [1 0 -1], [0 1 1], [1 0 1], [0 1 -1]": {"HSE06": -49, "DD-r²SCAN": -48, "r²SCAN": -47}}}}, {"charge": 1, "net_spin_μB": 4, "structure_in_HSE06": {"point_group_within_0.04_Å": "3m", "in_words": "One Mn lies between the sites, with 4 Ge at 2.47 to 2.60 Å and 6 Ge at 2.87 to 2.90 Å. The largest moments, in μB, are 3.78 on Mn.", "nearest_atoms_Å": ["Mn 0.00 0.00 0.00", "Ge 1.43 1.43 -1.43", "Ge -1.50 1.50 1.50", "Ge 1.50 -1.50 1.50", "Ge -1.50 -1.50 -1.50", "Ge -2.87 -0.03 0.03", "Ge -0.03 -0.03 2.87", "Ge -0.03 -2.87 0.03", "Ge 2.90 -0.04 0.04", "Ge -0.04 2.90 0.04", "Ge -0.04 -0.04 -2.90"]}, "Bader_charges_and_volumes_in_HSE06": "Mn +0.69 e and 13.3 Å³", "elastic_dipole_eV": {"HSE06": [5.6, 5.6, 5.6, 0.7, 0.7, -0.7], "DD-r²SCAN": [5.7, 5.7, 5.7, 0.8, 0.8, -0.8], "r²SCAN": [5.8, 5.8, 5.8, 0.9, 0.9, -0.9]}, "relaxation_volume_Å3": {"HSE06": 12.4, "DD-r²SCAN": 12.4, "r²SCAN": 12.8}, "relaxation_volume_with_the_Fermi_level_at_the_conduction_band_Å3": {"HSE06": 20.5, "DD-r²SCAN": 20.2, "r²SCAN": 20.3}, "slopes_of_the_formation_energy": {"meV_per_%_of_biaxial_strain": {"(0 0 1), (0 1 0), (1 0 0)": {"HSE06": -73, "DD-r²SCAN": -75, "r²SCAN": -75}}, "meV_per_%_of_strain_under_uniaxial_stress": {"[1 1 0], [1 0 -1], [0 1 -1]": {"HSE06": -29, "DD-r²SCAN": -28, "r²SCAN": -27}, "[1 -1 0], [0 1 1], [1 0 1]": {"HSE06": -42, "DD-r²SCAN": -45, "r²SCAN": -46}}}}], "levels": [{"transition": "(+2/+1)", "above_the_valence_band_eV": {"HSE06": 0.5, "DD-r²SCAN": 0.35, "r²SCAN": 0.19}, "growth_of_its_distance_from_the_valence_band_meV_per_GPa": {"HSE06": -29, "DD-r²SCAN": -25, "r²SCAN": -21}, "growth_of_its_distance_from_the_conduction_band_meV_per_GPa": {"HSE06": 79, "DD-r²SCAN": 73, "r²SCAN": 68}}], "agreement_of_the_methods": "Each of the defect's volumes and slopes has 3 methods. Of the 11 that aren't close to zero, they agree on every sign, and their range is a median 5% of the largest size. They agree on the order of the charges' volumes.", "series_in_HSE06": {"hydrostatic_pressure": {"volume_change_%": [-1.5, 0.0, 1.5], "pressure_GPa": [1.13, 0.0, -1.04], "band_gap_eV": [0.796, 0.74, 0.686], "charge_+2": {"change_in_formation_energy_meV": [115, 0, -110], "the_same_at_the_conduction_band_meV": [226, 0, -219], "mean_distance_from_Mn_to_its_10_nearest_Ge_Å": [2.76, 2.773, 2.786]}, "charge_+1": {"change_in_formation_energy_meV": [84, 0, -82], "the_same_at_the_conduction_band_meV": [139, 0, -136], "mean_distance_from_Mn_to_its_4_nearest_Ge_Å": [2.556, 2.566, 2.577]}, "(+2/+1)_above_the_valence_band_eV": [0.464, 0.495, 0.523]}, "biaxial_strain_on_(0 0 1)_unless_another_is_named": {"strain_%": [-2.0, -1.0, 0.0, 1.0, 2.0], "stress_GPa": [-3.05, -1.47, 0.0, 1.36, 2.62], "volume_change_per_unit_strain": 1.3, "band_gap_eV": [0.715, 0.735, 0.74, 0.598, 0.45], "rise_of_the_valence_top_beyond_its_mean_slope_meV": [101, 48, 0, 91, 179], "what_spin–orbit_coupling_would_add_to_that_rise_meV": [1, 0, 0, -35, -54], "charge_+2": {"change_in_formation_energy_meV": [398, 194, 0, 84, 163], "the_same_at_the_conduction_band_meV": [348, 183, 0, -201, -418], "mean_distance_from_Mn_to_its_10_nearest_Ge_Å": [2.75, 2.762, 2.773, 2.785, 2.796]}, "charge_+1": {"change_in_formation_energy_meV": [217, 109, 0, 11, 4], "the_same_at_the_conduction_band_meV": [191, 104, 0, -132, -286], "mean_distance_from_Mn_to_its_4_nearest_Ge_Å": [2.549, 2.557, 2.566, 2.575, 2.586]}, "(+2/+1)_above_the_valence_band_eV": [0.313, 0.41, 0.495, 0.422, 0.336]}, "uniaxial_stress_along_[1 1 0]_unless_another_is_named": {"strain_%": [-1.0, 0.0, 1.0], "stress_GPa": [-1.42, 0.0, 1.35], "volume_change_per_unit_strain": 0.64, "band_gap_eV": [0.639, 0.74, 0.616], "rise_of_the_valence_top_beyond_its_mean_slope_meV": [68, 0, 44], "what_spin–orbit_coupling_would_add_to_that_rise_meV": [-27, 0, -12], "charge_+2": {"change_in_formation_energy_meV": [184, 0, 39], "the_same_at_the_conduction_band_meV": [-19, 0, -210], "mean_distance_from_Mn_to_its_10_nearest_Ge_Å": [2.768, 2.773, 2.779]}, "charge_+1": {"direction": ["[1 1 0]", null, "[1 -1 0]"], "change_in_formation_energy_meV": [92, 0, -1], "the_same_at_the_conduction_band_meV": [-9, 0, -126], "mean_distance_from_Mn_to_its_4_nearest_Ge_Å": [2.563, 2.566, 2.572]}, "(+2/+1)_above_the_valence_band_eV": [0.404, 0.495, 0.454]}}, "run_times": ["HSE06 relaxation and search for lower states of the perfect supercell, in the DFT code (256 atoms): 84 s on one H200.", "HSE06 relaxation and search for lower states, in the DFT code, 2 runs (257 atoms): 88 to 142 s each on one H200.", "HSE06 relaxations and searches for lower states under strain of the perfect supercell, in the DFT code, 4 runs (256 atoms): 146 to 266 s each on one H200.", "HSE06 relaxations and searches for lower states under strain, in the DFT code, 2 runs (257 atoms): 641 to 1,151 s each on one H200.", "DD-r²SCAN relaxation and search for lower states of the perfect supercell, in the DFT code (256 atoms): 132 s on one H200.", "DD-r²SCAN relaxation and search for lower states, in the DFT code, 2 runs (257 atoms): 152 to 239 s each on one H200.", "r²SCAN relaxation and search for lower states of the perfect supercell, in the DFT code (256 atoms): 295 s on 32 vCPUs (AMD EPYC).", "r²SCAN relaxation and search for lower states, in the DFT code, 2 runs (257 atoms): 848 to 2,000 s each on 32 vCPUs (AMD EPYC, Intel Xeon)."]}